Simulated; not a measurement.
{"material": "F-43m LiZnN(110) on R-3c AlF₃(10-14)", "family": "junctions of semiconductors and insulators", "design": {"substrate": "AlF3", "film": "LiZnN", "fit": 1}, "method": "One abrupt interface between two stoichiometric slabs in vacuum, at 0 K, with the film strained to the substrate. Indices are on the axes of each space group's standard setting. Each crystal was relaxed beforehand in r²SCAN+rVV10 in VASP. The learned potential PET-MAD ranked its faces and endings, and with D3 chose the arrangement, and but for magnetic metals and some other magnets set the film's thinning and inner displacements and each slab's far face, which DFT holds as they are. r²SCAN+rVV10 in our DFT code (PAW, 480 eV, dipole correction) relaxed up to 6 Å on each side of the interface, and the same atoms of each slab alone, for up to three pairs of endings. The values are those of the pair with the highest work of separation less the cost of its two cuts, which is the potential's less what the bare slabs gain in DFT. Band edges are those of the unstrained bulk crystals in HSE06, plus any spin–orbit shift from r²SCAN in VASP, lined up by the atoms' potentials in each slab's middle, and followed to the interface along any field there.", "check_against_measurements": {"summary": "The valence offsets were compared with published measurements on 103 pairs, whatever face was measured, and the conduction offsets on 40, many of them derived from measured gaps. They were 0.91 and 0.93 eV off (root mean square). Half of the valence offsets were within 0.38 eV, but 19 missed by over 1 eV, and the worst by 3.9 eV. Sorted afterwards, those with a face that is said to be made neutral by a partly filled plane, or with a warning of a field, did no better than predicting no change, and those with a gap of over 6 eV were about 1.2 eV off. The work and the dipole are unchecked. About a fifth of the library was added after this comparison: most of its magnets, ordered alloys and semimetals, every crystal of over 24 atoms, and those with Pr, Nd or a noble gas.", "properties": {"valence offset": {"bar": "missed, with a mean error in a change of 0.92 eV, against a bar of 0.35 and 1.76 for predicting no change", "least_change_taken_as_resolved": "0.95 eV"}, "conduction offset": {"bar": "missed, with a mean error in a change of 0.70 eV, against a bar of 0.35 and 1.42 for predicting no change", "least_change_taken_as_resolved": "0.95 eV"}}}, "known_limit": "Our DFT code often warns that a k-mesh, which is shifted off Γ, lacks the crystal's symmetry. For 107 bulk crystals with that warning, the HSE06 gaps were within 0.1 eV of VASP's. Its effect on the slabs is untested.", "warnings": ["Nothing tests how far the two crystals would react in time, or whether this interface could be grown. Other faces, endings or oxygen contents can give very different values."], "caution": "Some of these results are doubtful; see the notes after them.", "substrate": {"formula": "AlF3", "space_group": "R-3c", "lattice_lengths_A": [4.795, 4.795, 12.48], "face": "(10-14)", "cells_in_the_ending": 1, "outer_planes_before_relaxing": "F₂, Al₂F₂ at 1.0 Å, F₂ at 2.0 Å, F₂ at 2.5 Å", "on_the_relaxed_bare_face": "each element's outermost atom lies at a depth of 0.0 Å for F and 1.5 Å for Al", "hse06_gap_eV": 10.75, "r2scan_rvv10_gap_without_spin_orbit_coupling_eV": 9.22, "spin_orbit_coupling_included": false, "bare_ionisation_energy_eV": 14.09, "bare_electron_affinity_eV": 3.34}, "film": {"formula": "LiZnN", "space_group": "F-43m", "lattice_lengths_A": [4.86, 4.86, 4.86], "face": "(110)", "cells_in_the_ending": 1, "outer_planes_before_relaxing": "LiZnN, LiZnN at 1.7 Å", "on_the_relaxed_bare_face": "each element's outermost atom lies at a depth of 0.0 Å for Li, 0.4 Å for N and 0.6 Å for Zn", "note": "The lattice lengths are the unstrained crystal's, and the bare levels the strained film's.", "hse06_gap_eV": 1.9, "r2scan_rvv10_gap_without_spin_orbit_coupling_eV": 1.03, "spin_orbit_coupling_included": true, "bare_ionisation_energy_eV": 4.5, "bare_electron_affinity_eV": 2.6}, "fit": "2 cells of LiZnN(110) on 1 of AlF₃(10-14), with [001] along [1-210], in 33.2 Å² and 142 atoms; the film is strained by +0.8% and −1.3% in the plane and +0.2% along its normal", "values": {"valence_offset_eV": 5.3, "conduction_offset_eV": -3.55, "work_of_separation_J_per_m2": 1.97, "shortest_distance_across_A": 1.75, "interface_dipole_eV": -4.29, "alignment": "straddling (type I), with the lower conduction edge in LiZnN and the higher valence edge in LiZnN"}, "standard_errors": {"work_of_separation_J_per_m2": 0.02, "valence_offset_eV": 0.28, "conduction_offset_eV": 0.28, "interface_dipole_eV": 0.28, "shortest_distance_across_A": 0.02}, "definitions": {"valence_offset_eV": "The film's valence edge less the substrate's.", "conduction_offset_eV": "The film's conduction edge less the substrate's.", "work_of_separation_J_per_m2": "The energy to part the interface into two relaxed slabs, with the film still strained.", "shortest_distance_across_A": "The shortest distance between an atom of the substrate and one of the film.", "interface_dipole_eV": "How far joining raises the film's levels against the substrate's, from where a common vacuum level puts them.", "standard_errors": "Rough allowances for tied endings, a field in a slab, charge in r²SCAN's bands or a semimetal's gap on the k-mesh. They aren't statistical, and leave out the method's own error."}, "search": ["the learned potential PET-MAD, with D3's dispersion, relaxed 32 placings of 3 pairs of endings, and has a work of separation of 1.94 J/m² for this one", "AlF₃ ends, before relaxing and in one cell of its face, in F₂, Al₂F₂ at 1.0 Å, F₂ at 2.0 Å, F₂ at 2.5 Å", "LiZnN ends, before relaxing and in one cell of its face, in LiZnN, LiZnN at 1.7 Å"], "other_endings": ["in the same DFT with AlF₃ ending in F, F at 0.5 Å, Al₂F₂ at 1.5 Å, F₂ at 2.5 Å (the cut goes through a plane of F₂, and leaves it partly filled, with F), which ranks 0.03 J/m² behind: valence offset +5.86 eV, conduction offset −2.98 eV, dipole −3.73 eV and work of separation 1.93 J/m², with a bare ionisation energy of 14.09 eV for AlF₃ and Li–F nearest across (its joined cell's furthest atom, of Li, moved 1.11 Å; less sure, for a rearranged bare slab and the start of a reaction or of mixing)", "in the same DFT with AlF₃ ending in F₂, Al₂F₂ at 1.5 Å, F₂ at 2.5 Å, F₂ at 3.0 Å, which ranks 1.24 J/m² behind: valence offset +8.76 eV, conduction offset −0.09 eV, dipole −0.84 eV and work of separation 0.72 J/m², with a bare ionisation energy of 14.10 eV for AlF₃ and Li–F nearest across (its joined cell's furthest atom, of F, moved 2.23 Å; less sure, for a rearranged joined cell and a rearranged bare slab)", "another pair of endings ties with the first, in this ranking or in the potential's alone, so its values could have come first"], "bonding": "shortest distance across 1.75 Å (Li–F, the film's atom first); contacts within 1.17 times their covalent radii and 0.7 Å of both atoms' shortest: Li–F 15.1 per nm² at 1.75–2.02 Å, N–Al 6.0 per nm² at 1.94 Å", "structure": {"cell_A": [[4.795, 0.0, 0.0], [0.0, 6.925, 0.0], [0.0, 0.0, 56.0]], "symbols": "F F Al Al F F F F F F Al Al F F F F F F Al Al F F F F F F Al Al F F F F F F Al Al F F F F F F Al Al F F F F F F Al Al F F F F F F Al Al F F F F Li Zn N Li Zn N Li Zn N Li Zn N Li Zn N Li Zn N Li Zn N Li Zn N Li Zn N Li Zn N Li Zn N Li Zn N Li Zn N Li Zn N Li Zn N Li Zn N Li Zn N Li Zn N Li Zn N Li Zn N Li Zn N Li Zn N Li Zn N Li Zn N Li Zn N Li Zn N", "substrate_atoms": 64, "positions_from_the_learned_potential_A": [[3.12, 4.71, 7.13], [1.64, 1.26, 7.15], [2.35, 1.04, 8.62], [2.44, 4.5, 8.61], [2.9, 2.76, 8.72], [1.91, 6.22, 8.72], [0.92, 4.08, 9.48], [3.87, 0.62, 9.48], [1.4, 1.33, 10.09], [3.39, 4.8, 10.08], [0.02, 4.33, 11.04], [4.77, 0.87, 11.04], [0.5, 6.07, 11.06], [4.29, 2.61, 11.07], [3.32, 0.45, 12.01], [1.47, 3.91, 12.01], [3.86, 4.59, 12.56], [0.93, 1.13, 12.56], [2.4, 0.71, 13.54], [2.4, 4.18, 13.54], [2.88, 2.44, 13.54], [1.91, 5.91, 13.54], [0.96, 3.77, 14.53], [3.84, 0.31, 14.53], [1.44, 0.98, 15.04], [3.35, 4.44, 15.04], [4.8, 4.03, 16.03], [4.8, 0.57, 16.03], [0.48, 5.76, 16.03], [4.31, 2.3, 16.03], [3.35, 0.16, 17.03], [1.44, 3.63, 17.03], [3.84, 4.3, 17.53], [0.96, 0.83, 17.53], [2.4, 0.43, 18.53], [2.4, 3.89, 18.53], [2.88, 2.16, 18.53], [1.91, 5.62, 18.53], [0.96, 3.48, 19.52], [3.84, 0.02, 19.52], [1.44, 0.69, 20.03], [3.35, 4.15, 20.03], [4.8, 3.75, 21.02], [4.8, 0.29, 21.02], [0.48, 5.48, 21.02], [4.31, 2.02, 21.02], [3.31, 6.8, 21.98], [1.47, 3.35, 22.01], [3.85, 4.01, 22.55], [0.91, 0.55, 22.56], [2.37, 0.12, 23.49], [2.42, 3.59, 23.54], [2.88, 1.84, 23.55], [1.9, 5.32, 23.56], [0.91, 3.15, 24.41], [3.86, 6.61, 24.41], [1.38, 0.41, 25.09], [3.42, 3.84, 25.09], [0.16, 3.32, 26.06], [4.63, 6.78, 26.0], [0.6, 5.12, 25.9], [4.13, 1.63, 25.96], [2.99, 6.19, 26.63], [1.76, 2.65, 26.58], [1.43, 5.25, 48.87], [4.02, 1.79, 48.34], [0.18, 3.52, 48.51], [3.76, 3.52, 46.76], [1.38, 3.52, 46.91], [2.59, 1.79, 46.87], [1.41, 1.78, 45.15], [3.82, 5.25, 45.11], [0.2, 3.52, 45.12], [3.8, 3.52, 43.42], [1.4, 3.52, 43.42], [2.6, 5.25, 43.42], [1.4, 1.78, 41.7], [3.8, 1.78, 41.7], [0.2, 3.52, 41.7], [3.8, 3.52, 39.98], [1.4, 3.52, 39.98], [2.6, 1.78, 39.98], [1.4, 5.25, 38.26], [3.8, 1.78, 38.26], [0.2, 3.52, 38.26], [3.8, 3.52, 36.53], [1.4, 3.52, 36.53], [2.6, 1.78, 36.53], [1.4, 1.78, 34.81], [3.8, 5.25, 34.81], [0.2, 3.52, 34.81], [3.8, 3.52, 33.09], [1.4, 3.52, 33.09], [2.6, 5.25, 33.09], [1.44, 1.8, 31.35], [3.84, 1.82, 31.44], [0.22, 3.52, 31.37], [3.7, 3.54, 29.77], [1.38, 3.42, 29.42], [2.65, 1.77, 29.7], [2.0, 0.94, 26.89], [4.16, 1.76, 28.32], [4.72, 3.6, 27.97], [1.43, 1.78, 48.87], [4.02, 5.25, 48.34], [0.18, 0.06, 48.51], [3.76, 0.06, 46.76], [1.38, 0.05, 46.91], [2.59, 5.25, 46.87], [1.41, 5.25, 45.15], [3.82, 1.79, 45.11], [0.2, 0.05, 45.12], [3.8, 0.05, 43.42], [1.4, 0.05, 43.42], [2.6, 1.78, 43.42], [1.4, 5.25, 41.7], [3.8, 5.25, 41.7], [0.2, 0.05, 41.7], [3.8, 0.05, 39.98], [1.4, 0.05, 39.98], [2.6, 5.25, 39.98], [1.4, 1.78, 38.26], [3.8, 5.25, 38.26], [0.2, 0.05, 38.26], [3.8, 0.05, 36.53], [1.4, 0.05, 36.53], [2.6, 5.25, 36.53], [1.4, 5.25, 34.81], [3.8, 1.78, 34.81], [0.2, 0.05, 34.81], [3.8, 0.05, 33.09], [1.4, 0.05, 33.09], [2.6, 1.78, 33.09], [1.41, 5.21, 31.3], [3.82, 5.23, 31.43], [0.22, 0.06, 31.38], [3.7, 0.08, 29.91], [1.42, 0.08, 29.56], [2.58, 5.26, 29.69], [1.62, 5.18, 27.52], [4.03, 5.35, 28.34], [0.32, 0.06, 27.87]], "relaxed_positions_A": [[3.12, 4.71, 7.13], [1.64, 1.26, 7.15], [2.35, 1.04, 8.62], [2.44, 4.5, 8.61], [2.9, 2.76, 8.72], [1.91, 6.22, 8.72], [0.92, 4.08, 9.48], [3.87, 0.62, 9.48], [1.4, 1.33, 10.09], [3.39, 4.8, 10.08], [0.02, 4.33, 11.04], [4.77, 0.87, 11.04], [0.5, 6.07, 11.06], [4.29, 2.61, 11.07], [3.32, 0.45, 12.01], [1.47, 3.91, 12.01], [3.86, 4.59, 12.56], [0.93, 1.13, 12.56], [2.4, 0.71, 13.54], [2.4, 4.18, 13.54], [2.88, 2.44, 13.54], [1.91, 5.91, 13.54], [0.96, 3.77, 14.53], [3.84, 0.31, 14.53], [1.44, 0.98, 15.04], [3.35, 4.44, 15.04], [4.8, 4.03, 16.03], [4.8, 0.57, 16.03], [0.48, 5.76, 16.03], [4.31, 2.3, 16.03], [3.35, 0.16, 17.03], [1.44, 3.63, 17.03], [3.84, 4.3, 17.53], [0.96, 0.83, 17.53], [2.4, 0.43, 18.53], [2.4, 3.89, 18.53], [2.88, 2.16, 18.53], [1.91, 5.62, 18.53], [0.96, 3.48, 19.52], [3.84, 0.02, 19.52], [1.44, 0.69, 20.03], [3.35, 4.15, 20.03], [4.8, 3.75, 21.02], [4.8, 0.29, 21.02], [0.48, 5.48, 21.02], [4.31, 2.02, 21.02], [3.32, 6.8, 21.98], [1.47, 3.35, 22.0], [3.85, 4.01, 22.53], [0.92, 0.54, 22.54], [2.37, 0.13, 23.49], [2.42, 3.59, 23.54], [2.88, 1.84, 23.53], [1.91, 5.33, 23.54], [0.91, 3.16, 24.4], [3.86, 6.61, 24.4], [1.38, 0.4, 25.07], [3.42, 3.85, 25.07], [0.17, 3.32, 26.06], [4.63, 6.79, 25.99], [0.6, 5.13, 25.89], [4.14, 1.63, 25.93], [2.99, 6.19, 26.62], [1.76, 2.63, 26.55], [1.43, 5.25, 48.88], [4.03, 1.79, 48.35], [0.18, 3.52, 48.52], [3.76, 3.52, 46.77], [1.39, 3.52, 46.91], [2.6, 1.79, 46.88], [1.42, 1.78, 45.15], [3.82, 5.25, 45.11], [0.21, 3.52, 45.12], [3.8, 3.52, 43.43], [1.41, 3.52, 43.43], [2.61, 5.25, 43.43], [1.41, 1.79, 41.71], [3.8, 1.79, 41.71], [0.21, 3.52, 41.71], [3.8, 3.52, 39.98], [1.41, 3.52, 39.98], [2.61, 1.79, 39.98], [1.41, 5.25, 38.26], [3.8, 1.79, 38.26], [0.21, 3.52, 38.26], [3.8, 3.52, 36.54], [1.41, 3.52, 36.54], [2.61, 1.79, 36.54], [1.41, 1.79, 34.82], [3.8, 5.25, 34.82], [0.21, 3.52, 34.82], [3.8, 3.52, 33.1], [1.41, 3.52, 33.1], [2.61, 5.25, 33.1], [1.46, 1.8, 31.34], [3.85, 1.82, 31.45], [0.22, 3.52, 31.37], [3.7, 3.54, 29.77], [1.38, 3.43, 29.42], [2.65, 1.77, 29.7], [2.02, 0.94, 26.91], [4.16, 1.76, 28.33], [4.73, 3.6, 27.96], [1.43, 1.79, 48.88], [4.03, 5.25, 48.35], [0.18, 0.06, 48.52], [3.76, 0.06, 46.77], [1.39, 0.05, 46.91], [2.6, 5.25, 46.88], [1.42, 5.25, 45.15], [3.82, 1.79, 45.11], [0.21, 0.06, 45.12], [3.8, 0.06, 43.43], [1.41, 0.06, 43.43], [2.61, 1.79, 43.43], [1.41, 5.25, 41.71], [3.8, 5.25, 41.71], [0.21, 0.06, 41.71], [3.8, 0.06, 39.98], [1.41, 0.06, 39.98], [2.61, 5.25, 39.98], [1.41, 1.79, 38.26], [3.8, 5.25, 38.26], [0.21, 0.06, 38.26], [3.8, 0.06, 36.54], [1.41, 0.06, 36.54], [2.61, 5.25, 36.54], [1.41, 5.25, 34.82], [3.8, 1.79, 34.82], [0.21, 0.06, 34.82], [3.8, 0.06, 33.1], [1.41, 0.06, 33.1], [2.61, 1.79, 33.1], [1.42, 5.22, 31.3], [3.83, 5.23, 31.44], [0.22, 0.06, 31.38], [3.69, 0.08, 29.93], [1.41, 0.08, 29.56], [2.57, 5.27, 29.69], [1.62, 5.2, 27.51], [4.03, 5.35, 28.35], [0.32, 0.06, 27.86]], "largest_force_eV_per_A": 0.015}, "notes_on_the_results": {"warnings": ["The joined cell has rearranged, moving an atom of Li in LiZnN by 1.5 Å, and another search could end elsewhere.", "The crystals have begun to react or mix, and the values include that. These atoms have lost at least half of their shortest bonds to their own crystal, and are bonded to the other: 1 Li of LiZnN (from N to F)."]}, "run_times": ["structure search with the learned potential PET-MAD and D3 (142 atoms): 474 s on 16 vCPUs (AMD EPYC).", "r²SCAN+rVV10 potentials and edges of a bulk crystal in our DFT code, 2 runs (3 to 8 atoms): 3 to 9 s each on 16 vCPUs (AMD EPYC).", "HSE06 band edges of a bulk crystal in our DFT code, 2 runs (3 to 8 atoms): 5 to 10 s each on 16 vCPUs (AMD EPYC, Intel Xeon).", "r²SCAN+rVV10 relaxation of a slab in our DFT code, 7 runs (64 to 142 atoms): 36 to 381 s each on 16 vCPUs (Intel Xeon).", "r²SCAN+rVV10 single point of a slab in our DFT code, 7 runs (64 to 142 atoms): 33 to 220 s each on 16 vCPUs (AMD EPYC, Intel Xeon)."]}